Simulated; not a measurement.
{"reaction": "IrH(CO)4 + SiH4 → Ir(SiH3)(CO)4 + H2", "what": "Silylation in the gas: the SiH3 of SiH4 takes the place of H on Ir, and that leaves with its H.", "about": "One reaction of two uncharged molecules in the gas. The first is a precursor for atomic layer or chemical vapour deposition, a fragment of one or the product of its earlier exchanges, and the other a co-reactant, etchant, by-product or radical that it may meet. Such reactions run where doses overlap, and are only analogues of those on a surface. The reaction was listed by rule, so the same pair may react faster in another way, and its molecules may never have been made. Each is taken as a monomer, though some, such as BH3 and many of Al's, dimerise. Formulas show which atoms are joined, and no multiple bonds.", "method": {"program": "PySCF 2.15.1, in Gaussian basis sets with density fitting. Elements beyond Kr have scalar-relativistic core potentials, and lighter ones no relativity.", "search": "The learned potential OrbMol-v2 searched each molecule's shapes, conformers and spins. It sought the path from random guesses with the bonds half made, and by drawing the free molecules together, and followed each saddle down on both sides. Isomers of one complex are taken to interconvert freely.", "structures": "The lowest few forms of each molecule and the lowest path's saddles were relaxed in ωB97X-D3(BJ), in def2-TZVP with def2-SVP on C and H. So were that path's intermediates, and the reactants' complex and the deepest one where the potential binds them by over 34 kJ/mol, in one whole spin. That functional also gave the harmonic vibrations (by finite differences), the dipoles, the Mayer bond orders and the Hirshfeld charges, whose free atoms are spherical, spin-restricted Hartree–Fock ones.", "energies": "Single points on those structures in def2-TZVPD, with no counterpoise correction. ωB97M-V is the main method, and each molecule has the spin that is lowest in it. Open shells are unrestricted, and so is a singlet saddle, pair's complex or molecule with a partly filled d shell, where ωB97X-D3(BJ) finds that lower. Those states were tested for stability only in that functional, from which the others start. The d⁰ molecules of Cr, Ru and Os were tested too, unless a doubt says otherwise, but are taken as open shells only where all four functionals prefer that by 8 kJ/mol or more, since exact exchange favours it. Other singlet molecules are restricted and untested. r²SCAN has no exact exchange, and usually puts barriers too low. Spin–orbit coupling is left out, but for the levels of free O, OH and halogen atoms, which are from separate first-order PBE0 runs in our DFT code.", "CCSD(T)": "On restricted Hartree–Fock orbitals with a frozen core, in def2-TZVPP, plus MP2's change on going to def2-QZVPP. It isn't extrapolated to a complete basis. Transition metals' outer s and p shells, and the d shells of Ga to Br and In to I, are correlated in these valence bases with no counterpoise correction, which overbinds their saddles and complexes (by up to 26 kJ/mol, or 39%, in a few tests in MP2).", "thermal_terms": "Ideal gases at 1 bar, of rigid rotors with unscaled harmonic vibrations, each in one conformer. The entropy of modes under about 100 cm⁻¹ is damped by Grimme's formula. All the methods share these terms.", "rates": "Transition-state theory from the free reactants over each saddle, with Eckart's tunnelling. That is in series with their meeting, as hard spheres 5 Å across, and with the products' parting, by detailed balance with such a meeting (or for a single product, with its falling apart at kT/h). They're forward rates, in the limit of high pressure, with any complex in a steady state. An error of 10 kJ/mol changes one eightfold at 300 °C. The shared entropies' error can be tenfold too, and isn't in the spread."}, "known_errors": ["Against measurements on small molecules, ωB97M-V missed three of our five marks. Its reaction enthalpies are off by 7 kJ/mol on average (8%) in 27 cases with no transition metal, which passed, and by 20 (24%) in 14 with one, which missed. Its 16 rates of abstraction are off threefold on average, which passed. Its 12 other rates are off twentyfold, and their changes between like cases by 106%, which missed. The worst are its only two of transition metals: Ti(NMe2)4 with NH3 is ten million times too slow, for no known reason, and Fe(CO)4 with H2, which changes spin, 20,000 times too fast. Its 20 activation energies are off by 7 kJ/mol (42%), which missed. In that order CCSD(T), which lacks that Ti case, is off by 6%, 16%, elevenfold, eightfold and 21%. Four more cases have no calculated rate. Nearly all the rates are of silanes and germanes, and none is of Mo, W, Ru, Rh or Ir, nor of an exchange between centres, a silylation, an addition to an oxo or a transfer of O.", "In 47 random cases with a rate, most of them small, a separate search from other random starts gave one over ten times higher in 1 (2%), by 300,000 times, and over ten times lower in 2.", "DFT refines only the potential's lowest saddle for a stage, unless that fails. "], "molecules": {"IrH(CO)4": {"spin": "singlet", "reacting_bonds": ["Ir–H 1.62 Å, order 0.76"], "charges_e": ["Ir -0.02"], "dipole_D": 0.79, "symmetry_number": 3}, "SiH4": {"spin": "singlet", "reacting_bonds": ["H–Si 1.48 Å, order 0.96"], "dipole_D": 0.0, "symmetry_number": 12}, "Ir(SiH3)(CO)4": {"spin": "singlet", "reacting_bonds": ["Ir–Si 2.44 Å, order 0.76"], "charges_e": ["Ir -0.03"], "dipole_D": 1.43, "symmetry_number": 3}, "H2": {"spin": "singlet", "reacting_bonds": ["H–H 0.76 Å, order 1.00"], "dipole_D": 0.0, "symmetry_number": 2}}, "reaction_enthalpy_at_298_K_kJ_mol": {"ωB97M-V": -21.7, "PW6B95-D3(BJ)": -24.5, "PBE0-D3(BJ)": -27.2, "r²SCAN-D4": -26.3, "CCSD(T)": -25.0, "range": "5.5 kJ/mol, 22% of their mean size", "signs": "agree"}, "of_which_zero_point_kJ_mol": -10.0, "reaction_entropy_at_298_K_J_mol_K": -20.5, "ωB97M-V_reaction_free_energy_at_1_bar_kJ_mol": {"100 °C": -13.5, "200 °C": -11.2, "300 °C": -9.0, "400 °C": -7.1}, "paths": [{"whole_spin": "singlet", "tries": 128, "path": "The lowest found. A lower one may exist.", "stages": [{"saddle_between": "the reactants' complex and the products' complex, by descents on the potential, whose saddle is like this one", "imaginary_mode_cm-1": "1291i", "enthalpy_over_the_free_reactants_at_298_K_kJ_mol": {"ωB97M-V": 241.7, "PW6B95-D3(BJ)": 227.6, "PBE0-D3(BJ)": 215.6, "r²SCAN-D4": 215.5, "CCSD(T)": 240.7, "range": "26.2 kJ/mol, 11% of their mean size", "signs": "agree"}, "of_which_zero_point_kJ_mol": -4.6, "entropy_at_298_K_J_mol_K": -141.4, "parting": ["Ir–H 1.73 Å, order 0.48", "H–Si 1.67 Å, order 0.59"], "forming": ["Ir–Si 2.59 Å, order 0.50", "H–H 1.28 Å, order 0.20"], "other_bonds_between_the_two": ["C–Si 2.90 Å, order 0.13", "C–Si 2.90 Å, order 0.13", "H–Si 2.08 Å, order 0.16"], "charge_on_the_first_reactants_atoms_e": 0.29, "structure_Å": "Ir 0.00 0.00 0.00; C -0.46 0.21 -1.88; O -0.79 0.43 -2.95; C 0.98 -0.76 1.50; O 1.51 -1.13 2.44; C 0.09 1.90 0.51; O 0.24 3.00 0.76; C -1.80 -0.69 0.57; O -2.79 -1.17 0.85; H 1.57 -0.13 -0.70; Si 1.06 -2.11 -1.06; H -0.19 -2.92 -0.76; H 2.30 -1.01 -1.27; H 0.99 -2.19 -2.55; H 2.01 -2.87 -0.18"}]}], "rates": {"°C": [100, 200, 300, 400], "log10_rate_constant_cm3_per_molecule_and_s": {"ωB97M-V": [-47.1, -40.0, -35.3, -31.9], "PW6B95-D3(BJ)": [-45.1, -38.4, -34.0, -30.8], "PBE0-D3(BJ)": [-43.4, -37.1, -32.9, -29.9], "r²SCAN-D4": [-43.4, -37.1, -32.9, -29.9], "CCSD(T)": [-46.9, -39.9, -35.2, -31.9], "range": [3.7, 2.9, 2.4, 2.0]}, "ωB97M-V_log10_chance_per_collision": [-37.7, -30.7, -26.0, -22.7], "ωB97M-V_limited_at_300_°C_by": "a saddle", "ωB97M-V_tunnelling_factor_at_the_highest_saddle": [3.8, 2.1, 1.6, 1.4]}, "run_times": ["search over shapes, conformers and spins, with the learned potential OrbMol-v2, 4 runs (2 to 13 atoms): 12 to 42 s each on 4 vCPUs (AMD EPYC, Intel Xeon).", "ωB97X-D3(BJ) relaxations and vibrations, and single points in four functionals, in PySCF, 2 runs (10 to 13 atoms): 663 to 1,866 s each on 8 vCPUs (AMD EPYC).", "ωB97X-D3(BJ) relaxations and vibrations, and single points in four functionals, in PySCF, 2 runs (2 to 5 atoms): 8 to 24 s each on 4 vCPUs (AMD EPYC).", "search for a reaction's path, with the learned potential OrbMol-v2, 2 runs (15 atoms): 398 to 441 s each on 16 vCPUs (AMD EPYC).", "ωB97X-D3(BJ) saddle search and vibrations, and single points in four functionals, in PySCF (15 atoms): 1,586 s on 8 vCPUs (Intel Xeon).", "CCSD(T) in a triple-zeta basis, and MP2 in that and a quadruple-zeta one, in PySCF, 2 runs (13 to 15 atoms): 3,613 to 4,781 s each on 32 vCPUs (AMD EPYC, Intel Xeon).", "CCSD(T) in a triple-zeta basis, and MP2 in that and a quadruple-zeta one, in PySCF (10 atoms): 3,558 s on 16 vCPUs (AMD EPYC).", "CCSD(T) in a triple-zeta basis, and MP2 in that and a quadruple-zeta one, in PySCF, 2 runs (2 to 5 atoms): 4 to 38 s each on 4 vCPUs (AMD EPYC)."]}